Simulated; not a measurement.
{"series": "On fluorinated rutile SnO₂(110), with 9.3 F per nm², one Sn atom takes one PEt₃ after another", "what_changes": "their number", "about": "These values are gathered from the members' own records, and the series may have further members that aren't given here. A pair of members is compared in the methods that have both. The methods disagree on it if two put it in opposite orders, each by more than any stated margin, and it's otherwise too close to tell if one is within that margin. Signs are counted likewise. A percentage is null where the mean size is within the margin. Agreement between methods doesn't show that they're right.", "quantities": [{"quantity": "the energy of the whole removal from this site, in eV", "methods_and_checks": ["A model of a step in thermal atomic layer etching. Materials and reagents are varied systematically, so this pair needn't be a known or workable etch. Each value is the energy of its equation's right side less the left, so a large positive one is a very unfavourable step. What isn't in square brackets is a gas. Each gas is the one written molecule, though some would condense or form dimers, as those of Al and Ga do strongly. Plane-wave PAW DFT, with no zero-point terms. Learned potentials proposed the structures, r²SCAN+rVV10 converged them, and any other method is a single point on those. RPBE has no dispersion term, so can put a state that dispersion binds, as it does a large adsorbed molecule, far too high. This sort of step hasn't been checked against measurements on surfaces. With two or more ligands on the atom, one search alone can miss a far lower form. "], "members": [{"member": "1", "note": "[surface] + PEt₃ → [vacancy] + SnF₄(PEt₃). Its own record lists a doubt.", "r²SCAN+rVV10": 4.24, "HSE06-D3(BJ)": 4.11, "rev-vdW-DF2": 3.16, "RPBE": 1.56, "ωB97M-V": 4.45}, {"member": "2", "note": "[surface] + 2 PEt₃ → [vacancy] + SnF₄(PEt₃)₂. Its own record lists a doubt.", "r²SCAN+rVV10": 2.9, "HSE06-D3(BJ)": 2.85, "rev-vdW-DF2": 2.01, "RPBE": 0.97, "ωB97M-V": 3.21}], "agreement": {"margin": 0.03, "all methods but RPBE": {"on_each_member's_sign": {"agree": 2, "disagree": 0}, "on_each_pair's_order": {"agree": 1, "disagree": 0}}, "all methods": {"on_each_member's_sign": {"agree": 2, "disagree": 0}, "on_each_pair's_order": {"agree": 1, "disagree": 0}}, "HSE06-D3(BJ) against r²SCAN+rVV10": {"on_each_member's_sign": {"agree": 2, "disagree": 0}, "on_each_pair's_order": {"agree": 1, "disagree": 0}, "mean_difference": -0.09, "mean_absolute_difference_as_percent_of_the_mean_size": 2.5, "mean_absolute_difference_in_changes_between_members_as_percent_of_their_mean_size": 6.0}, "rev-vdW-DF2 against r²SCAN+rVV10": {"on_each_member's_sign": {"agree": 2, "disagree": 0}, "on_each_pair's_order": {"agree": 1, "disagree": 0}, "mean_difference": -0.985, "mean_absolute_difference_as_percent_of_the_mean_size": 27.6, "mean_absolute_difference_in_changes_between_members_as_percent_of_their_mean_size": 14.2}, "ωB97M-V against r²SCAN+rVV10": {"on_each_member's_sign": {"agree": 2, "disagree": 0}, "on_each_pair's_order": {"agree": 1, "disagree": 0}, "mean_difference": 0.26, "mean_absolute_difference_as_percent_of_the_mean_size": 7.3, "mean_absolute_difference_in_changes_between_members_as_percent_of_their_mean_size": 7.5}, "RPBE against r²SCAN+rVV10": {"on_each_member's_sign": {"agree": 2, "disagree": 0}, "on_each_pair's_order": {"agree": 1, "disagree": 0}, "mean_difference": -2.31, "mean_absolute_difference_as_percent_of_the_mean_size": 64.6, "mean_absolute_difference_in_changes_between_members_as_percent_of_their_mean_size": 56.0}}}]}